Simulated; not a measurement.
{"material": "Fd-3m Ca₂Nb₂O₇(110) on F-43m CdS(110)", "family": "junctions of semiconductors and insulators", "design": {"substrate": "CdS F-43m", "film": "Ca2Nb2O7", "fit": 1}, "method": "One abrupt interface between two stoichiometric slabs in vacuum, at 0 K, with the film strained to the substrate. Indices are on the axes of each space group's standard setting. Each crystal was relaxed beforehand in r²SCAN+rVV10 in VASP. The learned potential PET-MAD ranked its faces and endings, and with D3 chose the arrangement, and but for magnetic metals and some other magnets set the film's thinning and inner displacements and each slab's far face, which DFT holds as they are. r²SCAN+rVV10 in our DFT code (PAW, 480 eV, dipole correction) relaxed up to 6 Å on each side of the interface, and the same atoms of each slab alone, for up to three pairs of endings. The values are those of the pair with the highest work of separation less the cost of its two cuts, which is the potential's less what the bare slabs gain in DFT. Band edges are those of the unstrained bulk crystals in HSE06, plus any spin–orbit shift from r²SCAN in VASP, lined up by the atoms' potentials in each slab's middle, and followed to the interface along any field there.", "check_against_measurements": {"summary": "The valence offsets were compared with published measurements on 103 pairs, whatever face was measured, and the conduction offsets on 40, many of them derived from measured gaps. They were 0.91 and 0.93 eV off (root mean square). Half of the valence offsets were within 0.38 eV, but 19 missed by over 1 eV, and the worst by 3.9 eV. Sorted afterwards, those with a face that is said to be made neutral by a partly filled plane, or with a warning of a field, did no better than predicting no change, and those with a gap of over 6 eV were about 1.2 eV off. The work and the dipole are unchecked. About a fifth of the library was added after this comparison: most of its magnets, ordered alloys and semimetals, every crystal of over 24 atoms, and those with Pr, Nd or a noble gas.", "properties": {"valence offset": {"bar": "missed, with a mean error in a change of 0.92 eV, against a bar of 0.35 and 1.76 for predicting no change", "least_change_taken_as_resolved": "0.95 eV"}, "conduction offset": {"bar": "missed, with a mean error in a change of 0.70 eV, against a bar of 0.35 and 1.42 for predicting no change", "least_change_taken_as_resolved": "0.95 eV"}}}, "known_limit": "Our DFT code often warns that a k-mesh, which is shifted off Γ, lacks the crystal's symmetry. For 107 bulk crystals with that warning, the HSE06 gaps were within 0.1 eV of VASP's. Its effect on the slabs is untested.", "warnings": ["Nothing tests how far the two crystals would react in time, or whether this interface could be grown. Other faces, endings or oxygen contents can give very different values."], "caution": "Some of these results are doubtful; see the notes after them.", "substrate": {"formula": "CdS", "space_group": "F-43m", "lattice_lengths_A": [5.862, 5.862, 5.862], "face": "(110)", "cells_in_the_ending": 1, "outer_planes_before_relaxing": "CdS, CdS at 2.1 Å", "on_the_relaxed_bare_face": "each element's outermost atom lies at a depth of 0.0 Å for S and 0.7 Å for Cd", "hse06_gap_eV": 2.11, "r2scan_rvv10_gap_without_spin_orbit_coupling_eV": 1.5, "spin_orbit_coupling_included": true, "bare_ionisation_energy_eV": 6.7, "bare_electron_affinity_eV": 4.59}, "film": {"formula": "Ca2Nb2O7", "space_group": "Fd-3m", "lattice_lengths_A": [10.415, 10.415, 10.415], "face": "(110)", "cells_in_the_ending": 1, "outer_planes_before_relaxing": "O₂, CaNb at 0.4 Å, O₂ at 0.8 Å, Ca₂Nb₂O₆ at 2.3 Å (the cut goes through a plane of O₄, and leaves it partly filled, with O₂)", "on_the_relaxed_bare_face": "each element's outermost atom lies at a depth of 0.0 Å for O, 0.4 Å for Ca and 0.5 Å for Nb", "note": "The lattice lengths are the unstrained crystal's, and the bare levels the strained film's.", "hse06_gap_eV": 2.93, "r2scan_rvv10_gap_without_spin_orbit_coupling_eV": 2.0, "spin_orbit_coupling_included": true, "bare_ionisation_energy_eV": 5.96, "bare_electron_affinity_eV": 3.04}, "fit": "1 cell of Ca₂Nb₂O₇(110) on 3 of CdS(110), with [1-10] along [1-1-2], in 72.9 Å² and 176 atoms; the film is strained by −2.5% and −2.5% in the plane and +1.7% along its normal", "values": {"valence_offset_eV": 0.35, "conduction_offset_eV": 1.16, "work_of_separation_J_per_m2": 0.4, "shortest_distance_across_A": 2.29, "interface_dipole_eV": -0.38, "alignment": "staggered (type II), with the lower conduction edge in CdS and the higher valence edge in Ca₂Nb₂O₇"}, "standard_errors": {}, "definitions": {"valence_offset_eV": "The film's valence edge less the substrate's.", "conduction_offset_eV": "The film's conduction edge less the substrate's.", "work_of_separation_J_per_m2": "The energy to part the interface into two relaxed slabs, with the film still strained.", "shortest_distance_across_A": "The shortest distance between an atom of the substrate and one of the film.", "interface_dipole_eV": "How far joining raises the film's levels against the substrate's, from where a common vacuum level puts them."}, "search": ["the learned potential PET-MAD, with D3's dispersion, relaxed 32 placings, and has a work of separation of 0.41 J/m² for this one", "CdS ends, before relaxing and in one cell of its face, in CdS, CdS at 2.1 Å", "Ca₂Nb₂O₇ ends, before relaxing and in one cell of its face, in O₂, CaNb at 0.4 Å, O₂ at 0.8 Å, Ca₂Nb₂O₆ at 2.3 Å (the cut goes through a plane of O₄, and leaves it partly filled, with O₂)"], "other_endings": [], "bonding": "shortest distance across 2.29 Å (O–Cd, the film's atom first); contacts within 1.17 times their covalent radii and 0.7 Å of both atoms' shortest: O–Cd 2.7 per nm² at 2.29–2.36 Å, Nb–S 1.4 per nm² at 2.67 Å, Ca–S 1.4 per nm² at 3.07 Å", "structure": {"cell_A": [[4.145, 5.862, 0.0], [-8.29, 5.862, 0.0], [0.0, 0.0, 56.0]], "symbols": "Cd S Cd S Cd S Cd S Cd S Cd S Cd S Cd S Cd S Cd S Cd S Cd S Cd S Cd S Cd S Cd S Cd S Cd S Cd S Cd S Cd S Cd S Cd S Cd S Cd S Cd S Cd S Cd S Cd S Cd S Cd S Cd S Cd S O O Ca Nb O O Ca Ca Nb Nb O O O O O O O O O O Ca Ca Nb Nb O O O O Ca Ca Nb Nb O O O O O O O O O O Ca Ca Nb Nb O O O O Ca Ca Nb Nb O O O O O O O O O O Ca Ca Nb Nb O O O O Ca Ca Nb Nb O O O O O O O O O O Ca Ca Nb Nb O O O O Ca Ca Nb Nb O O O O O O O O Ca Nb O O", "substrate_atoms": 66, "positions_from_the_learned_potential_A": [[-4.14, 6.3, 7.71], [-2.06, 7.45, 7.06], [-2.07, 8.83, 9.16], [-4.14, 10.28, 9.33], [-4.14, 5.91, 11.4], [-2.07, 7.37, 11.3], [-2.07, 8.79, 13.41], [-4.15, 10.26, 13.41], [-4.15, 5.86, 15.48], [-2.07, 7.33, 15.48], [-2.07, 8.79, 17.55], [-4.15, 10.26, 17.55], [-4.15, 5.86, 19.62], [-2.07, 7.33, 19.62], [-2.07, 8.79, 21.7], [-4.15, 10.26, 21.7], [-4.15, 5.81, 23.81], [-2.09, 7.31, 23.72], [-2.07, 8.8, 25.78], [-4.11, 10.28, 25.82], [-4.36, 6.22, 27.79], [-1.99, 6.98, 27.49], [0.01, 0.44, 7.71], [-6.21, 7.45, 7.06], [2.08, 2.96, 9.16], [0.01, 4.42, 9.33], [0.0, 0.05, 11.4], [-6.21, 7.37, 11.3], [2.07, 2.93, 13.41], [0.0, 4.4, 13.41], [0.0, 0.0, 15.48], [-6.22, 7.33, 15.48], [2.07, 2.93, 17.55], [0.0, 4.4, 17.55], [0.0, 0.0, 19.62], [-6.22, 7.33, 19.62], [2.07, 2.93, 21.7], [0.0, 4.4, 21.7], [-0.01, 0.04, 23.72], [-6.19, 7.31, 23.78], [-6.13, 8.72, 25.91], [0.11, 4.31, 25.63], [0.14, 0.44, 27.42], [-6.27, 7.66, 28.18], [0.01, 6.3, 7.71], [-2.06, 1.59, 7.06], [-2.07, 2.96, 9.16], [-4.14, 4.42, 9.33], [0.0, 5.91, 11.4], [-2.07, 1.51, 11.3], [-2.07, 2.93, 13.41], [-4.15, 4.4, 13.41], [0.0, 5.86, 15.48], [-2.07, 1.47, 15.48], [-2.07, 2.93, 17.55], [-4.15, 4.4, 17.55], [0.0, 5.86, 19.62], [-2.07, 1.47, 19.62], [-2.07, 2.93, 21.7], [-4.15, 4.4, 21.7], [0.03, 5.94, 23.69], [-2.06, 1.54, 23.8], [-2.07, 3.08, 25.87], [-4.22, 4.43, 25.96], [0.41, 5.93, 27.42], [-1.93, 1.64, 27.88], [-1.8, 4.22, 48.93], [-0.08, 6.66, 48.94], [-3.99, 3.2, 48.47], [-1.7, 5.97, 48.43], [-2.23, 8.03, 48.19], [-3.81, 5.79, 48.19], [1.27, 6.13, 46.77], [-0.86, 3.12, 46.76], [-2.95, 8.95, 46.7], [-4.92, 6.17, 46.7], [-3.1, 2.57, 46.66], [1.04, 4.04, 46.49], [-4.67, 8.08, 46.9], [-6.01, 4.63, 47.21], [-1.33, 5.71, 46.62], [-0.54, 0.76, 46.66], [-2.11, 8.07, 45.31], [-3.83, 10.09, 45.33], [-6.3, 6.62, 45.34], [-3.81, 5.66, 45.31], [2.19, 3.23, 44.83], [-3.9, 3.13, 44.68], [-1.87, 6.09, 44.73], [0.12, 0.29, 45.02], [-1.76, 4.26, 44.39], [-0.12, 2.16, 44.37], [2.43, 5.75, 44.36], [-0.11, 6.6, 44.39], [-5.02, 6.12, 42.94], [-2.95, 9.06, 42.94], [-0.87, 3.19, 42.95], [1.2, 6.12, 42.94], [-5.04, 8.33, 42.94], [-5.0, 3.91, 42.94], [-2.51, 2.15, 42.94], [0.77, 4.23, 42.95], [-7.56, 5.73, 42.94], [-2.48, 6.52, 42.94], [-0.06, 2.15, 41.49], [-1.68, 4.24, 41.5], [-0.06, 6.53, 41.49], [2.45, 5.71, 41.5], [-3.98, 3.19, 41.07], [2.23, 3.19, 41.07], [0.16, 0.26, 41.07], [-1.91, 6.12, 41.07], [-3.76, 10.1, 40.65], [-2.14, 8.01, 40.65], [-3.76, 5.71, 40.65], [-6.27, 6.54, 40.65], [1.2, 6.12, 39.2], [-0.88, 3.19, 39.2], [-2.95, 9.05, 39.2], [-5.02, 6.12, 39.2], [-2.97, 2.47, 39.2], [1.22, 3.91, 39.2], [-4.58, 8.01, 39.2], [-5.45, 4.23, 39.2], [-1.35, 5.73, 39.2], [-0.4, 0.65, 39.2], [-2.14, 8.01, 37.75], [-3.76, 10.1, 37.75], [-6.27, 6.53, 37.75], [-3.76, 5.71, 37.75], [2.24, 3.19, 37.33], [-3.99, 3.19, 37.33], [-1.91, 6.12, 37.32], [0.16, 0.26, 37.33], [-1.69, 4.24, 36.9], [-0.07, 2.15, 36.91], [2.45, 5.71, 36.9], [-0.06, 6.54, 36.9], [-5.15, 6.16, 35.52], [-3.03, 9.18, 35.45], [-0.86, 3.12, 35.48], [1.26, 6.09, 35.47], [-5.09, 8.37, 35.45], [-5.04, 3.95, 35.49], [-2.57, 2.17, 35.47], [0.7, 4.26, 35.44], [-7.59, 5.77, 35.49], [-2.58, 6.57, 35.43], [-0.13, 2.14, 34.03], [-1.77, 4.27, 34.06], [-0.11, 6.56, 34.02], [2.44, 5.77, 34.02], [-3.92, 3.14, 33.76], [2.19, 3.22, 33.55], [0.13, 0.3, 33.3], [-1.88, 6.09, 33.7], [-3.83, 10.11, 33.16], [-2.09, 8.13, 33.17], [-3.86, 5.6, 33.02], [-6.3, 6.68, 33.05], [1.21, 6.13, 31.79], [-0.89, 3.14, 31.59], [-2.91, 8.97, 31.74], [-4.95, 6.16, 31.66], [-3.11, 2.57, 31.76], [1.0, 4.02, 31.95], [-4.6, 8.08, 31.49], [-6.17, 4.75, 31.17], [-1.48, 5.76, 31.79], [-0.56, 0.75, 31.69], [-2.02, 8.06, 30.38], [-3.9, 5.78, 30.08], [-3.85, 3.01, 29.84], [-1.69, 5.99, 29.91], [-1.79, 4.22, 29.53], [0.11, 6.37, 29.67]], "relaxed_positions_A": [[-4.14, 6.3, 7.71], [-2.06, 7.45, 7.06], [-2.07, 8.83, 9.16], [-4.14, 10.28, 9.33], [-4.14, 5.91, 11.4], [-2.07, 7.37, 11.3], [-2.07, 8.79, 13.41], [-4.15, 10.26, 13.41], [-4.15, 5.86, 15.48], [-2.07, 7.33, 15.48], [-2.07, 8.79, 17.55], [-4.15, 10.26, 17.55], [-4.15, 5.86, 19.62], [-2.07, 7.33, 19.62], [-2.07, 8.79, 21.7], [-4.15, 10.26, 21.7], [-4.13, 5.81, 23.81], [-2.08, 7.31, 23.72], [-2.05, 8.8, 25.76], [-4.11, 10.28, 25.82], [-4.33, 6.22, 27.82], [-1.99, 7.01, 27.51], [0.01, 0.44, 7.71], [-6.21, 7.45, 7.06], [2.08, 2.96, 9.16], [0.01, 4.42, 9.33], [0.0, 0.05, 11.4], [-6.21, 7.37, 11.3], [2.07, 2.93, 13.41], [0.0, 4.4, 13.41], [0.0, 0.0, 15.48], [-6.22, 7.33, 15.48], [2.07, 2.93, 17.55], [0.0, 4.4, 17.55], [0.0, 0.0, 19.62], [-6.22, 7.33, 19.62], [2.07, 2.93, 21.7], [0.0, 4.4, 21.7], [-0.01, 0.03, 23.73], [-6.18, 7.31, 23.77], [-6.12, 8.71, 25.89], [0.11, 4.3, 25.64], [0.14, 0.43, 27.45], [-6.26, 7.65, 28.18], [0.01, 6.3, 7.71], [-2.06, 1.59, 7.06], [-2.07, 2.96, 9.16], [-4.14, 4.42, 9.33], [0.0, 5.91, 11.4], [-2.07, 1.51, 11.3], [-2.07, 2.93, 13.41], [-4.15, 4.4, 13.41], [0.0, 5.86, 15.48], [-2.07, 1.47, 15.48], [-2.07, 2.93, 17.55], [-4.15, 4.4, 17.55], [0.0, 5.86, 19.62], [-2.07, 1.47, 19.62], [-2.07, 2.93, 21.7], [-4.15, 4.4, 21.7], [0.03, 5.92, 23.7], [-2.06, 1.53, 23.79], [-2.07, 3.06, 25.87], [-4.2, 4.44, 25.97], [0.38, 5.88, 27.48], [-1.95, 1.61, 27.88], [-1.82, 4.22, 48.97], [-0.09, 6.66, 48.97], [-4.0, 3.2, 48.5], [-1.71, 5.98, 48.47], [-2.24, 8.03, 48.23], [-3.83, 5.8, 48.23], [1.25, 6.13, 46.8], [-0.87, 3.13, 46.8], [-2.97, 8.95, 46.74], [-4.94, 6.17, 46.74], [-3.12, 2.57, 46.7], [1.03, 4.04, 46.52], [-4.68, 8.08, 46.94], [-6.02, 4.63, 47.24], [-1.35, 5.72, 46.66], [-0.56, 0.76, 46.69], [-2.12, 8.07, 45.34], [-3.84, 10.09, 45.37], [-6.31, 6.62, 45.38], [-3.82, 5.66, 45.34], [2.17, 3.23, 44.87], [-3.91, 3.13, 44.72], [-1.88, 6.09, 44.77], [0.1, 0.29, 45.06], [-1.78, 4.26, 44.42], [-0.14, 2.16, 44.4], [2.41, 5.76, 44.4], [-0.12, 6.6, 44.42], [-5.04, 6.12, 42.98], [-2.96, 9.06, 42.98], [-0.89, 3.19, 42.98], [1.18, 6.12, 42.98], [-5.05, 8.34, 42.98], [-5.01, 3.91, 42.98], [-2.52, 2.15, 42.98], [0.75, 4.23, 42.98], [-7.58, 5.73, 42.98], [-2.49, 6.52, 42.98], [-0.08, 2.15, 41.53], [-1.7, 4.24, 41.53], [-0.07, 6.54, 41.53], [2.44, 5.71, 41.53], [-4.0, 3.19, 41.11], [2.22, 3.19, 41.11], [0.15, 0.26, 41.11], [-1.93, 6.13, 41.11], [-3.78, 10.1, 40.68], [-2.16, 8.01, 40.69], [-3.78, 5.71, 40.68], [-6.29, 6.54, 40.68], [1.18, 6.12, 39.23], [-0.89, 3.2, 39.24], [-2.96, 9.06, 39.24], [-5.04, 6.12, 39.23], [-2.98, 2.48, 39.24], [1.2, 3.91, 39.24], [-4.6, 8.01, 39.23], [-5.47, 4.23, 39.24], [-1.36, 5.73, 39.24], [-0.42, 0.66, 39.23], [-2.15, 8.01, 37.79], [-3.77, 10.1, 37.79], [-6.29, 6.54, 37.79], [-3.78, 5.71, 37.79], [2.22, 3.19, 37.36], [-4.0, 3.19, 37.36], [-1.93, 6.12, 37.36], [0.15, 0.26, 37.36], [-1.7, 4.24, 36.94], [-0.08, 2.15, 36.95], [2.44, 5.71, 36.94], [-0.07, 6.54, 36.94], [-5.17, 6.16, 35.55], [-3.04, 9.18, 35.5], [-0.86, 3.14, 35.5], [1.25, 6.11, 35.5], [-5.09, 8.36, 35.5], [-5.04, 3.94, 35.51], [-2.56, 2.17, 35.5], [0.72, 4.25, 35.48], [-7.6, 5.77, 35.52], [-2.59, 6.56, 35.46], [-0.13, 2.14, 34.06], [-1.77, 4.27, 34.08], [-0.12, 6.56, 34.06], [2.43, 5.76, 34.06], [-3.93, 3.15, 33.78], [2.18, 3.23, 33.59], [0.13, 0.29, 33.35], [-1.9, 6.1, 33.72], [-3.83, 10.1, 33.2], [-2.1, 8.12, 33.18], [-3.86, 5.6, 33.04], [-6.29, 6.67, 33.09], [1.2, 6.12, 31.82], [-0.9, 3.16, 31.7], [-2.93, 8.98, 31.76], [-4.97, 6.17, 31.69], [-3.13, 2.57, 31.78], [1.02, 4.01, 31.97], [-4.6, 8.07, 31.52], [-6.17, 4.75, 31.19], [-1.48, 5.75, 31.82], [-0.57, 0.74, 31.74], [-2.04, 8.06, 30.41], [-3.9, 5.79, 30.11], [-3.85, 3.0, 29.86], [-1.7, 5.98, 29.95], [-1.8, 4.22, 29.54], [0.09, 6.38, 29.7]], "largest_force_eV_per_A": 0.022}, "notes_on_the_results": {"warnings": ["In the slab of Ca₂Nb₂O₇, the elements' potentials have shifted from the bulk's by amounts that differ by 0.29 eV, and their mean places its edges.", "Ca₂Nb₂O₇'s bare levels, and so the dipole, are those of its partly filled plane, and may be far from a real surface's. So may the line-up, where the crystals hardly bond."]}, "run_times": ["structure search with the learned potential PET-MAD and D3 (176 atoms): 408 s on 16 vCPUs (Intel Xeon).", "r²SCAN+rVV10 potentials and edges of a bulk crystal in our DFT code, 2 runs (2 to 22 atoms): 12 to 13 s each on 16 vCPUs (AMD EPYC, Intel Xeon).", "HSE06 band edges of a bulk crystal in our DFT code (2 atoms): 7 s on 16 vCPUs (Intel Xeon).", "HSE06 band edges of a bulk crystal in our DFT code (22 atoms): 11 s on 60 vCPUs (AMD EPYC).", "r²SCAN+rVV10 relaxation of a slab in our DFT code, 3 runs (66 to 176 atoms): 38 to 1,031 s each on 16 vCPUs (AMD EPYC, Intel Xeon).", "r²SCAN+rVV10 single point of a slab in our DFT code, 3 runs (66 to 176 atoms): 35 to 539 s each on 16 vCPUs (AMD EPYC, Intel Xeon)."]}